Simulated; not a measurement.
{"material": "amorphous Ge₃₈Sb₂₁Se₄₁", "family": "chalcogenide glasses", "design": {"Ge": 38, "As": 0, "Sb": 21, "Si": 0, "Ga": 0, "chalcogens": {"Se": 100}}, "nominal_atomic_percent": {"Ge": 38, "Sb": 21, "Se": 41.0}, "method": "One small cell of this glass, which a learned potential quenched from the melt. r²SCAN-D3 in the DFT code relaxed the atoms without spin, in a cell whose volume the potential had set, and HSE06 was run on the result. A gap lies between a cell's highest filled and lowest empty levels at Γ. The gap without tail states leaves about four orbitals per hundred atoms out of each band. The formation energy is from the elements' crystals, with no correction. The quench is many orders of magnitude faster than any real melt's, and the glass has no hydrogen or pores, so a deposited film may be denser or lighter. This composition may crystallise or unmix when it is really melted. In tests r²SCAN-D3 lowered the potential's resting cells by 20 to 75 meV/atom, so the potential's structures are approximate.", "check_against_measurements": "None of these values has been checked against measurements.", "atoms_in_the_cell": {"Ge": 30, "Sb": 16, "Se": 32}, "shows_crystalline_order": false, "formation_energy_ev_per_atom": -0.062, "r2scan_gap_ev": 0.604, "r2scan_gap_without_tail_states_ev": 1.108, "hse06_gap_ev": 0.854, "hse06_gap_without_tail_states_ev": 1.436, "relaxation": {"converged": true, "steps": 25, "energy_change_ev": -1.987, "largest_force_left_ev_per_angstrom": 0.052}, "structure_from_the_learned_potential": {"cubic_cell_side_angstrom": 13.03, "positions_angstrom": {"Ge": [[11.568, 5.699, 12.528], [10.802, 3.635, 3.107], [5.992, 9.266, 12.347], [12.463, 8.707, 8.129], [0.655, 5.368, 9.247], [4.104, 9.136, 4.29], [1.695, 6.479, 11.352], [1.187, 10.685, 10.874], [8.275, 0.997, 2.761], [3.743, 9.308, 0.496], [3.587, 3.44, 10.809], [1.457, 7.274, 2.618], [5.0, 7.441, 5.918], [4.02, 2.744, 5.505], [12.613, 11.959, 6.52], [10.615, 0.122, 3.055], [5.286, 0.807, 8.533], [8.161, 7.827, 12.423], [2.013, 3.198, 8.737], [6.526, 10.273, 2.84], [6.485, 10.498, 7.041], [6.313, 11.683, 9.163], [9.432, 12.913, 8.46], [4.222, 4.528, 3.859], [1.621, 12.294, 4.974], [3.838, 4.228, 7.459], [12.73, 0.517, 1.767], [9.657, 7.408, 2.42], [5.978, 1.52, 6.278], [1.811, 1.728, 5.141]], "Sb": [[6.267, 12.749, 4.211], [10.789, 8.231, 0.12], [4.094, 11.372, 5.905], [6.258, 4.651, 8.525], [7.814, 3.742, 0.593], [8.477, 11.899, 5.979], [3.601, 1.769, 1.727], [3.22, 12.485, 11.28], [11.675, 11.463, 11.343], [2.672, 0.452, 8.634], [1.017, 2.712, 2.775], [0.885, 11.214, 2.573], [9.818, 6.295, 8.975], [7.973, 3.251, 6.632], [8.852, 9.501, 4.02], [6.069, 2.511, 10.401]], "Se": [[3.347, 11.415, 1.677], [1.685, 8.845, 4.6], [10.64, 10.787, 2.651], [2.412, 2.05, 12.409], [1.518, 9.704, 8.689], [6.872, 8.188, 7.251], [8.332, 11.947, 10.369], [0.406, 2.666, 6.828], [4.823, 10.235, 10.373], [1.947, 5.308, 4.117], [12.144, 0.711, 12.497], [4.675, 4.113, 1.57], [7.544, 6.689, 1.497], [3.973, 5.756, 11.373], [11.055, 6.028, 3.704], [1.545, 8.821, 12.441], [11.842, 12.7, 8.938], [11.542, 4.65, 10.275], [3.305, 6.565, 7.36], [7.119, 10.964, 0.568], [12.775, 6.488, 7.288], [10.5, 3.767, 0.552], [7.743, 1.098, 0.466], [10.806, 8.572, 9.859], [0.763, 5.243, 0.187], [6.109, 5.742, 4.686], [8.146, 3.402, 3.273], [11.12, 0.594, 5.374], [3.939, 7.533, 2.071], [9.238, 2.252, 8.689], [8.11, 5.934, 10.951], [11.49, 9.847, 6.278]]}}, "structure_relaxed_by_dft": {"cubic_cell_side_angstrom": 13.03, "positions_angstrom": {"Ge": [[11.624, 5.54, 12.728], [10.761, 3.669, 3.181], [5.821, 9.046, 12.276], [12.267, 8.666, 8.094], [0.643, 5.339, 9.184], [3.674, 9.079, 4.554], [1.573, 6.603, 11.27], [1.069, 10.597, 10.878], [8.151, 1.043, 2.753], [3.619, 9.494, 0.467], [3.776, 3.645, 10.706], [1.195, 7.357, 2.948], [4.802, 7.41, 6.002], [4.132, 2.7, 5.329], [12.582, 11.946, 6.6], [10.662, 0.377, 2.702], [5.477, 0.782, 8.518], [8.367, 8.098, 12.334], [2.465, 2.81, 8.627], [6.562, 9.321, 2.633], [6.562, 10.425, 6.882], [6.41, 11.6, 9.058], [9.502, 12.788, 8.544], [4.381, 4.6, 3.822], [1.6, 12.278, 5.079], [4.054, 4.161, 7.301], [0.008, 0.547, 1.867], [9.915, 7.53, 2.426], [6.118, 1.468, 6.185], [1.809, 1.788, 5.08]], "Sb": [[6.419, 12.592, 4.361], [11.063, 8.131, 0.085], [4.018, 11.323, 5.872], [6.475, 4.713, 8.218], [7.568, 3.83, 0.709], [8.79, 11.673, 5.905], [3.588, 2.054, 1.637], [3.138, 12.379, 11.261], [11.657, 11.497, 11.619], [2.906, 0.177, 8.485], [0.977, 2.911, 2.74], [0.944, 11.226, 2.666], [9.754, 6.219, 9.15], [8.201, 3.086, 6.595], [9.083, 9.819, 3.572], [6.294, 2.698, 10.23]], "Se": [[3.249, 11.658, 1.556], [1.408, 8.698, 5.062], [10.444, 11.113, 1.854], [2.564, 2.299, 12.265], [1.35, 9.57, 8.702], [6.438, 8.142, 7.598], [8.352, 11.728, 10.407], [0.583, 2.697, 7.039], [4.757, 10.327, 10.294], [2.139, 5.311, 4.114], [12.935, 0.545, 12.506], [4.694, 4.43, 1.442], [7.619, 7.057, 1.558], [3.91, 6.021, 11.156], [10.827, 6.013, 3.96], [1.38, 8.794, 12.568], [11.8, 12.745, 9.36], [11.521, 4.688, 10.417], [3.111, 6.338, 7.3], [6.781, 10.795, 0.703], [12.529, 6.45, 7.336], [10.551, 3.616, 0.667], [7.253, 1.255, 0.507], [10.659, 8.578, 9.862], [0.904, 5.216, 0.123], [6.153, 5.89, 4.761], [8.076, 3.474, 3.281], [11.127, 0.321, 5.115], [3.677, 7.884, 2.315], [9.073, 2.157, 8.865], [8.141, 5.942, 11.145], [11.304, 9.808, 6.232]]}}, "run_times": ["a learned potential's quench at 0.5 K/ps in LAMMPS, 4 melts to a run, 4 runs (400 atoms): 5,641 to 7,842 s each on 4 vCPUs (AMD EPYC).", "a learned potential's quench of 6 small cells in LAMMPS (78 atoms): 261 s on 4 vCPUs (AMD EPYC).", "r²SCAN-D3 relaxation, 6 runs (78 to 83 atoms): 113 to 517 s each on 16 vCPUs (Intel Xeon).", "r²SCAN-D3 single point, 6 runs (78 to 83 atoms): 12 to 19 s each on 16 vCPUs (Intel Xeon).", "HSE06 single point, 6 runs (78 to 83 atoms): 37 to 75 s each on 16 vCPUs (Intel Xeon)."]}